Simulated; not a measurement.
{"series": "The size of a vacancy of Zr in crystals with a gap, at the charge -2", "what_changes": "the host", "about": "These values are gathered from the members' own records, and the series may have further members that aren't given here. A pair of members is compared in the methods that have both. The methods disagree on it if two put it in opposite orders, each by more than any stated margin, and it's otherwise too close to tell if one is within that margin. Signs are counted likewise. A percentage is null where the mean size is within the margin. Agreement between methods doesn't show that they're right.", "quantities": [{"quantity": "the relaxation volume with the Fermi level tied to the valence band's edge, in Å³", "methods_and_checks": ["Plane-wave PAW DFT, from supercells' stresses, with each method on its own lattice. Against measurements, and as a share of their mean size, HSE06 missed the volumes of 12 dopants in Si, Ge, GaAs and diamond by 20% on average, the pressure shifts of 16 levels in Si, Ge, GaAs and InP by 19%, and the traceless dipoles of 6 defects in Si and diamond by 26%, with every clear sign right. Most of those levels' shifts are largely the band's own. No other host was checked, and so no oxide or nitride."], "members": [{"member": "polar Hf0.5Zr0.5O2 with its cations ordered", "HSE06": 5.7, "DD-r²SCAN": 5.4, "r²SCAN": 5.2}, {"member": "zircon-type ZrSiO4", "HSE06": 8.3, "DD-r²SCAN": 6.7, "r²SCAN": 6.8}], "agreement": {"margin": 0.7, "all methods": {"on_each_member's_sign": {"agree": 2, "disagree": 0}, "on_each_pair's_order": {"agree": 1, "disagree": 0}}, "DD-r²SCAN against HSE06": {"on_each_member's_sign": {"agree": 2, "disagree": 0}, "on_each_pair's_order": {"agree": 1, "disagree": 0}, "mean_difference": -0.95, "mean_absolute_difference_as_percent_of_the_mean_size": 13.6, "mean_absolute_difference_in_changes_between_members_as_percent_of_their_mean_size": 50.0}, "r²SCAN against HSE06": {"on_each_member's_sign": {"agree": 2, "disagree": 0}, "on_each_pair's_order": {"agree": 1, "disagree": 0}, "mean_difference": -1.0, "mean_absolute_difference_as_percent_of_the_mean_size": 14.3, "mean_absolute_difference_in_changes_between_members_as_percent_of_their_mean_size": 38.5}}}]}